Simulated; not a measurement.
{"formula": "Gd(TeO3)Br", "space_group": "Pnma", "property": "magnetic ground state among collinear orders", "method": {"name": "r²SCAN", "program": "dft", "known_error": "On compounds whose moments are Gd's in our tests, it told rightly whether a magnet has a net moment or is an antiferromagnet in 74 of 88, and gave a net moment to 14 of the 68 antiferromagnets. Its competing phases and elements may have used any of our builds. Put on one zero, their energies agreed within 0.13 meV per atom in nine of ten, but about one magnetic run in fifty ended in another state."}, "notes": ["The moments are spins alone, and a site's is that within a sphere whose radius is about 0.4 of its atom's shortest bond.", "The values with spin–orbit coupling rest on a further run, with no atom moved and the spins started along c. All the others leave it out.", "The gap in r²SCAN is typically 20 to 30% too narrow, by our tests."], "caution": "Some of these results are doubtful; see the notes after them.", "values": {"magnetic_order": "antiferromagnetic", "kind_of_order_is_decided_in_this_method": false, "net_moment_μB_per_formula_unit": 0.0, "site_moments_μB": {"Gd": [6.84, -6.84]}, "with_spin_orbit": {"sizes_of_spin_moments_μB": {"Gd": 6.81}}, "without_it_on_the_same_k_points": {"sizes_of_spin_moments_μB": {"Gd": 6.84}}, "list_of_orders": [{"order": "the ground state's order (spins opposed in all of the Gd–Gd pairs at 3.86 Å, all at 5.67 Å and all at 6.44 Å)", "energy_meV_per_magnetic_atom": -0.2}, {"order": "spins opposed in half of the Gd–Gd pairs at 3.86 Å, all at 5.67 Å and none at 6.44 Å", "energy_meV_per_magnetic_atom": -0.1}, {"order": "spins opposed in half of the Gd–Gd pairs at 3.86 Å, all at 5.67 Å and all at 6.44 Å", "energy_meV_per_magnetic_atom": -0.1}, {"order": "spins opposed in all of the Gd–Gd pairs at 3.86 Å, half at 5.67 Å and half at 6.44 Å", "energy_meV_per_magnetic_atom": -0.1}, {"order": "parallel spins", "energy_meV_per_magnetic_atom": 0}]}, "structure": {"cell": {"a": 7.58, "b": 7.044, "c": 9.425}, "sites": [["Gd", "4c", 0.0987, 0.25, 0.0264], ["Te", "4c", 0.193, 0.25, 0.6318], ["Br", "4c", 0.4463, 0.25, 0.1809], ["O", "4c", 0.2467, 0.25, 0.8237], ["O", "8d", 0.1414, 0.5679, 0.0686]], "relaxed_in": "r²SCAN", "starting_structure": "a guess, made by putting other elements into another crystal's structure, and relaxing or resizing it with learned potentials"}, "ground_state": {"method": "r²SCAN", "program": "dft", "energy_above_hull_meV_per_atom": 0}, "notes_on_the_results": {"notes": ["By their coarse meshes of k-points, the list's energies can be several meV off.", "The lowest orders that were compared lie within 1 meV per magnetic atom of each other, so in this method the crystal would order only below about 10 K, if at all, unless other pairs of spins couple more strongly.", "The magnetic order is undecided, since the lowest states are too close to rank with confidence. One of them has a net moment of 3.5 μB per formula unit, and the values are for another. Spins are opposed in all of the Gd–Gd pairs at 3.86 Å. The spins form alternating (011) layers, 2.5 to 3.1 Å apart. The pairs that Br bridges at over 140° are Gd–Br–Gd at 5.67 Å (142°), all opposed.", "This is the lowest state found from 12 collinear starts. The list's distances and energies, per Gd, are from rougher runs with fewer k-points, on the structure relaxed from parallel spins. With the full k-points, and relaxed only where that promised a gain, this state lies 0.2 meV per Gd below parallel spins. Relaxing this order promised next to no gain, so its structure is the one to which the parallel start relaxed. The list leaves out further states, from −0.1 up."]}}